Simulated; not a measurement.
{"material": "Pnma CaTiO₃(100) on Fm-3m PbSe(110)", "family": "junctions of semiconductors and insulators", "design": {"substrate": "PbSe", "film": "CaTiO3", "fit": 1}, "method": "One abrupt interface between two stoichiometric slabs in vacuum, at 0 K, with the film strained to the substrate. Indices are on the axes of each space group's standard setting. Each crystal was relaxed beforehand in r²SCAN+rVV10 in VASP. The learned potential PET-MAD ranked its faces and endings, and with D3 chose the arrangement, and but for magnetic metals and some other magnets set the film's thinning and inner displacements and each slab's far face, which DFT holds as they are. r²SCAN+rVV10 in our DFT code (PAW, 480 eV, dipole correction) relaxed up to 6 Å on each side of the interface, and the same atoms of each slab alone, for up to three pairs of endings. The values are those of the pair with the highest work of separation less the cost of its two cuts, which is the potential's less what the bare slabs gain in DFT. Band edges are those of the unstrained bulk crystals in HSE06, plus any spin–orbit shift, lined up by the atoms' potentials in each slab's middle, and followed to the interface along any field there. The spin–orbit shifts of PbSe are HSE06's own, on that build. They're how far the whole zone's edges move, against the mean potential, when the coupling is turned on.", "check_against_measurements": {"summary": "The valence offsets were compared with published measurements on 103 pairs, whatever face was measured, and the conduction offsets on 40, many of them derived from measured gaps. They were 0.91 and 0.93 eV off (root mean square). Half of the valence offsets were within 0.38 eV, but 19 missed by over 1 eV, and the worst by 3.9 eV. Sorted afterwards, those with a face that is said to be made neutral by a partly filled plane, or with a warning of a field, did no better than predicting no change, and those with a gap of over 6 eV were about 1.2 eV off. The work and the dipole are unchecked. About a fifth of the library was added after this comparison: most of its magnets, ordered alloys and semimetals, every crystal of over 24 atoms, and those with Pr, Nd or a noble gas.", "properties": {"valence offset": {"bar": "missed, with a mean error in a change of 0.92 eV, against a bar of 0.35 and 1.76 for predicting no change", "least_change_taken_as_resolved": "0.95 eV"}, "conduction offset": {"bar": "missed, with a mean error in a change of 0.70 eV, against a bar of 0.35 and 1.42 for predicting no change", "least_change_taken_as_resolved": "0.95 eV"}}}, "known_limit": "Our DFT code often warns that a k-mesh, which is shifted off Γ, lacks the crystal's symmetry. For 107 bulk crystals with that warning, the HSE06 gaps were within 0.1 eV of VASP's. Its effect on the slabs is untested.", "warnings": ["Nothing tests how far the two crystals would react in time, or whether this interface could be grown. Other faces, endings or oxygen contents can give very different values."], "caution": "Some of these results are doubtful; see the notes after them.", "substrate": {"formula": "PbSe", "space_group": "Fm-3m", "lattice_lengths_A": [6.145, 6.145, 6.145], "face": "(110)", "cells_in_the_ending": 1, "outer_planes_before_relaxing": "PbSe, PbSe at 2.2 Å", "on_the_relaxed_bare_face": "each element's outermost atom lies at a depth of 0.0 Å for Se and 0.0 Å for Pb", "hse06_gap_eV": 0.15, "r2scan_rvv10_gap_without_spin_orbit_coupling_eV": 0.57, "spin_orbit_coupling_included": true, "bare_ionisation_energy_eV": 4.62, "bare_electron_affinity_eV": 4.47}, "film": {"formula": "CaTiO3", "space_group": "Pnma", "lattice_lengths_A": [5.444, 7.62, 5.363], "face": "(100)", "cells_in_the_ending": 1, "outer_planes_before_relaxing": "O₂, CaTi₂O at 1.1 Å, CaO at 1.3 Å, O₂ at 2.3 Å", "on_the_relaxed_bare_face": "each element's outermost atom lies at a depth of 0.0 Å for O, 0.7 Å for Ca and 0.9 Å for Ti", "note": "The lattice lengths are the unstrained crystal's, and the bare levels the strained film's.", "hse06_gap_eV": 3.93, "r2scan_rvv10_gap_without_spin_orbit_coupling_eV": 2.82, "spin_orbit_coupling_included": false, "bare_ionisation_energy_eV": 7.59, "bare_electron_affinity_eV": 3.67}, "fit": "2 cells of CaTiO₃(100) on 3 of PbSe(110), with [010] along [1-1-2], in 80.1 Å² and 206 atoms; the film is strained by −0.8% and −1.2% in the plane and +0.8% along its normal", "values": {"valence_offset_eV": -3.16, "conduction_offset_eV": 0.62, "work_of_separation_J_per_m2": 0.51, "shortest_distance_across_A": 2.52, "interface_dipole_eV": -0.18, "alignment": "straddling (type I), with the lower conduction edge in PbSe and the higher valence edge in PbSe"}, "standard_errors": {}, "definitions": {"valence_offset_eV": "The film's valence edge less the substrate's.", "conduction_offset_eV": "The film's conduction edge less the substrate's.", "work_of_separation_J_per_m2": "The energy to part the interface into two relaxed slabs, with the film still strained.", "shortest_distance_across_A": "The shortest distance between an atom of the substrate and one of the film.", "interface_dipole_eV": "How far joining raises the film's levels against the substrate's, from where a common vacuum level puts them."}, "search": ["the learned potential PET-MAD, with D3's dispersion, relaxed 32 placings, and has a work of separation of 0.56 J/m² for this one", "PbSe ends, before relaxing and in one cell of its face, in PbSe, PbSe at 2.2 Å", "CaTiO₃ ends, before relaxing and in one cell of its face, in O₂, CaTi₂O at 1.1 Å, CaO at 1.3 Å, O₂ at 2.3 Å"], "other_endings": [], "bonding": "shortest distance across 2.52 Å (O–Pb, the film's atom first); contacts within 1.17 times their covalent radii and 0.7 Å of both atoms' shortest: Ca–Se 2.5 per nm² at 3.04–3.37 Å, Ti–Se 1.2 per nm² at 3.06 Å, Ti–Pb 1.2 per nm² at 3.52 Å", "structure": {"cell_A": [[4.345, 6.145, 0.0], [-8.69, 6.145, 0.0], [0.0, 0.0, 56.0]], "symbols": "Pb Se Pb Se Pb Se Pb Se Pb Se Pb Se Pb Se Pb Se Pb Se Pb Se Pb Se Pb Se Pb Se Pb Se Pb Se Pb Se Pb Se Pb Se Pb Se Pb Se Pb Se Pb Se Pb Se Pb Se Pb Se Pb Se Pb Se Pb Se Pb Se Pb Se Pb Se Pb Se Pb Se O O Ca O Ti Ti O Ca O O O O Ca O Ti Ti O Ca O O O O Ca O Ti Ti O Ca O O O O Ca O Ti Ti O Ca O O O O Ca O Ti Ti O Ca O O O O Ca O Ti Ti O Ca O O O O Ca O Ti Ti O Ca O O O O Ca O Ti Ti O Ca O O O O Ca O Ti Ti O Ca O O O O Ca O Ti Ti O Ca O O O O Ca O Ti Ti O Ca O O O O Ca O Ti Ti O Ca O O O O Ca O Ti Ti O Ca O O O O Ca O Ti Ti O Ca O O", "substrate_atoms": 66, "positions_from_the_learned_potential_A": [[-4.34, 6.34, 6.98], [-4.35, 9.13, 6.94], [-2.18, 9.23, 8.89], [-2.17, 6.14, 8.91], [-4.34, 6.17, 11.29], [-4.34, 9.18, 11.29], [-2.17, 9.22, 13.38], [-2.17, 6.14, 13.38], [-4.35, 6.14, 15.55], [-4.35, 9.22, 15.55], [-2.17, 9.22, 17.72], [-2.17, 6.14, 17.72], [-4.35, 6.14, 19.89], [-4.35, 9.22, 19.89], [-2.17, 9.22, 22.07], [-2.17, 6.14, 22.07], [-4.42, 6.18, 24.19], [-4.41, 9.23, 24.15], [-2.3, 9.27, 26.54], [-2.15, 6.21, 26.41], [-4.3, 5.84, 28.33], [-4.22, 9.17, 28.83], [0.0, 0.2, 6.98], [-0.0, 2.99, 6.94], [2.17, 3.08, 8.89], [-6.52, 6.14, 8.91], [0.0, 0.03, 11.29], [0.0, 3.04, 11.29], [2.17, 3.07, 13.38], [-6.52, 6.14, 13.38], [0.0, 0.0, 15.55], [0.0, 3.07, 15.55], [2.17, 3.07, 17.72], [-6.52, 6.14, 17.72], [0.0, 0.0, 19.89], [0.0, 3.07, 19.89], [2.17, 3.07, 22.07], [-6.52, 6.14, 22.07], [-8.67, 6.14, 24.25], [0.1, 3.07, 24.17], [2.16, 3.08, 26.75], [-6.54, 6.19, 26.45], [-4.38, 12.14, 28.85], [-0.19, 3.36, 28.51], [0.0, 6.34, 6.98], [-0.0, 9.13, 6.94], [-2.18, 3.08, 8.89], [2.17, 6.14, 8.91], [0.0, 6.17, 11.29], [0.0, 9.18, 11.29], [-2.17, 3.07, 13.38], [2.17, 6.14, 13.38], [0.0, 6.14, 15.55], [-4.35, 3.07, 15.55], [-2.17, 3.07, 17.72], [2.17, 6.14, 17.72], [0.0, 6.14, 19.89], [-4.35, 3.07, 19.89], [-2.17, 3.07, 22.07], [2.17, 6.14, 22.07], [0.04, 6.14, 24.17], [-0.03, 9.22, 24.13], [-2.17, 3.07, 26.35], [2.18, 6.16, 26.57], [-0.06, 6.21, 28.37], [-4.34, 3.1, 28.19], [-3.13, 9.07, 49.06], [-5.21, 6.14, 49.06], [-5.5, 3.94, 48.36], [-1.54, 5.75, 48.46], [-2.09, 3.92, 48.14], [0.0, 6.88, 48.14], [-7.79, 5.56, 48.31], [-3.33, 7.01, 47.95], [-1.34, 8.19, 47.0], [-3.78, 4.74, 47.0], [-3.81, 9.35, 46.5], [-5.69, 6.69, 46.5], [-3.47, 2.5, 45.67], [-3.1, 6.85, 45.49], [-4.46, 5.49, 45.42], [-2.27, 8.58, 45.42], [-5.94, 4.25, 45.31], [-5.52, 8.56, 45.1], [-0.89, 7.98, 44.25], [-3.43, 4.38, 44.25], [-3.43, 9.01, 43.81], [-5.24, 6.44, 43.81], [-5.56, 3.98, 42.9], [-1.6, 5.79, 42.76], [-2.34, 4.01, 42.66], [-0.17, 7.08, 42.66], [-7.43, 5.3, 42.55], [-3.46, 7.11, 42.41], [-1.25, 8.22, 41.5], [-3.78, 4.65, 41.5], [-3.78, 9.26, 41.07], [-5.6, 6.69, 41.06], [-3.46, 2.5, 40.16], [-3.08, 6.84, 40.02], [-4.51, 5.55, 39.91], [-2.34, 8.62, 39.91], [-5.94, 4.25, 39.8], [-5.56, 8.59, 39.67], [-0.9, 7.98, 38.76], [-3.43, 4.4, 38.76], [-3.43, 9.01, 38.32], [-5.24, 6.44, 38.32], [-5.56, 3.98, 37.41], [-1.6, 5.79, 37.28], [-2.34, 4.01, 37.17], [-0.17, 7.08, 37.17], [-7.43, 5.3, 37.06], [-3.46, 7.11, 36.92], [-1.24, 8.22, 36.01], [-3.76, 4.64, 36.0], [-3.76, 9.25, 35.55], [-5.58, 6.67, 35.54], [-3.48, 2.52, 34.74], [-3.07, 6.83, 34.49], [-4.54, 5.58, 34.39], [-2.38, 8.64, 34.4], [-5.89, 4.22, 34.27], [-5.54, 8.6, 34.18], [-0.82, 7.87, 33.34], [-3.3, 4.37, 33.31], [-3.33, 9.01, 32.77], [-5.18, 6.34, 32.76], [-5.61, 3.99, 31.83], [-1.25, 5.54, 31.6], [-2.5, 4.06, 31.69], [-0.23, 7.23, 31.74], [-7.39, 5.25, 31.33], [-3.4, 7.16, 31.41], [-1.42, 8.07, 30.75], [-3.73, 4.94, 30.73], [1.21, 6.0, 49.06], [-0.86, 3.07, 49.06], [-1.15, 0.87, 48.36], [-5.88, 8.82, 48.46], [-6.44, 6.99, 48.14], [-4.34, 9.95, 48.14], [-3.44, 2.48, 48.31], [1.02, 3.94, 47.95], [3.0, 5.12, 47.0], [0.57, 1.67, 47.0], [0.53, 6.27, 46.5], [-1.35, 3.62, 46.5], [-7.81, 5.57, 45.67], [1.24, 3.78, 45.49], [-0.11, 2.42, 45.42], [2.07, 5.51, 45.42], [-1.59, 1.17, 45.31], [-1.18, 5.49, 45.1], [3.46, 4.91, 44.25], [0.91, 1.31, 44.25], [0.92, 5.93, 43.81], [-0.9, 3.36, 43.81], [-1.22, 0.91, 42.9], [-5.94, 8.86, 42.76], [-6.69, 7.08, 42.66], [-4.51, 10.15, 42.66], [-3.08, 2.23, 42.55], [0.88, 4.04, 42.41], [3.09, 5.15, 41.5], [0.57, 1.57, 41.5], [0.56, 6.18, 41.07], [-1.25, 3.62, 41.06], [-7.81, 5.57, 40.16], [1.26, 3.76, 40.02], [-0.17, 2.47, 39.91], [2.0, 5.54, 39.91], [-1.6, 1.18, 39.8], [-1.21, 5.51, 39.67], [3.44, 4.9, 38.76], [0.92, 1.32, 38.76], [0.92, 5.93, 38.32], [-0.9, 3.36, 38.32], [-1.22, 0.91, 37.41], [-5.94, 8.86, 37.28], [-6.69, 7.08, 37.17], [-4.51, 10.15, 37.17], [-3.08, 2.23, 37.06], [0.88, 4.04, 36.92], [3.11, 5.13, 36.01], [0.58, 1.57, 36.03], [0.57, 6.16, 35.56], [-1.23, 3.62, 35.56], [-7.82, 5.55, 34.76], [1.29, 3.74, 34.53], [-0.21, 2.51, 34.43], [1.95, 5.55, 34.41], [-1.59, 1.16, 34.36], [-1.2, 5.5, 34.14], [-5.15, 11.01, 33.29], [-7.7, 7.37, 33.38], [1.06, 5.9, 32.79], [-0.83, 3.23, 32.79], [-1.3, 0.98, 32.01], [-5.83, 8.76, 31.76], [-6.86, 7.08, 31.82], [-4.63, 10.3, 31.69], [-3.08, 2.24, 31.41], [0.89, 3.95, 31.34], [2.93, 5.2, 30.69], [0.56, 1.58, 30.75]], "relaxed_positions_A": [[-4.34, 6.34, 6.98], [-4.35, 9.13, 6.94], [-2.18, 9.23, 8.89], [-2.17, 6.14, 8.91], [-4.34, 6.17, 11.29], [-4.34, 9.18, 11.29], [-2.17, 9.22, 13.38], [-2.17, 6.14, 13.38], [-4.35, 6.14, 15.55], [-4.35, 9.22, 15.55], [-2.17, 9.22, 17.72], [-2.17, 6.14, 17.72], [-4.35, 6.14, 19.89], [-4.35, 9.22, 19.89], [-2.17, 9.22, 22.07], [-2.17, 6.14, 22.07], [-4.41, 6.15, 24.16], [-4.41, 9.25, 24.18], [-2.27, 9.25, 26.51], [-2.16, 6.21, 26.43], [-4.35, 5.84, 28.3], [-4.19, 9.2, 28.82], [0.0, 0.2, 6.98], [-0.0, 2.99, 6.94], [2.17, 3.08, 8.89], [-6.52, 6.14, 8.91], [0.0, 0.03, 11.29], [0.0, 3.04, 11.29], [2.17, 3.07, 13.38], [-6.52, 6.14, 13.38], [0.0, 0.0, 15.55], [0.0, 3.07, 15.55], [2.17, 3.07, 17.72], [-6.52, 6.14, 17.72], [0.0, 0.0, 19.89], [0.0, 3.07, 19.89], [2.17, 3.07, 22.07], [-6.52, 6.14, 22.07], [-8.68, 6.11, 24.19], [0.1, 3.1, 24.2], [2.16, 3.08, 26.7], [-6.56, 6.2, 26.45], [-4.4, 12.14, 28.75], [-0.16, 3.37, 28.5], [0.0, 6.34, 6.98], [-0.0, 9.13, 6.94], [-2.18, 3.08, 8.89], [2.17, 6.14, 8.91], [0.0, 6.17, 11.29], [0.0, 9.18, 11.29], [-2.17, 3.07, 13.38], [2.17, 6.14, 13.38], [0.0, 6.14, 15.55], [-4.35, 3.07, 15.55], [-2.17, 3.07, 17.72], [2.17, 6.14, 17.72], [0.0, 6.14, 19.89], [-4.35, 3.07, 19.89], [-2.17, 3.07, 22.07], [2.17, 6.14, 22.07], [0.02, 6.11, 24.15], [-0.02, 9.25, 24.14], [-2.16, 3.06, 26.34], [2.18, 6.16, 26.55], [-0.05, 6.2, 28.36], [-4.33, 3.11, 28.2], [-3.12, 9.05, 49.05], [-5.2, 6.12, 49.05], [-5.49, 3.91, 48.35], [-1.52, 5.72, 48.46], [-2.08, 3.89, 48.13], [0.01, 6.85, 48.14], [-7.77, 5.53, 48.31], [-3.32, 6.99, 47.94], [-1.33, 8.17, 46.99], [-3.77, 4.72, 46.99], [-3.8, 9.32, 46.5], [-5.68, 6.67, 46.5], [-3.45, 2.47, 45.66], [-3.09, 6.83, 45.49], [-4.44, 5.47, 45.41], [-2.26, 8.56, 45.41], [-5.93, 4.22, 45.31], [-5.51, 8.54, 45.09], [-0.87, 7.96, 44.24], [-3.42, 4.36, 44.24], [-3.41, 8.98, 43.8], [-5.23, 6.41, 43.8], [-5.55, 3.95, 42.89], [-1.58, 5.76, 42.76], [-2.33, 3.98, 42.65], [-0.16, 7.06, 42.65], [-7.42, 5.28, 42.54], [-3.45, 7.08, 42.4], [-1.24, 8.2, 41.5], [-3.77, 4.62, 41.49], [-3.77, 9.23, 41.06], [-5.59, 6.66, 41.06], [-3.45, 2.47, 40.15], [-3.07, 6.81, 40.01], [-4.5, 5.52, 39.9], [-2.33, 8.59, 39.9], [-5.93, 4.22, 39.8], [-5.55, 8.56, 39.66], [-0.89, 7.95, 38.75], [-3.42, 4.37, 38.75], [-3.41, 8.98, 38.32], [-5.23, 6.41, 38.32], [-5.55, 3.95, 37.41], [-1.58, 5.76, 37.27], [-2.33, 3.98, 37.16], [-0.16, 7.06, 37.16], [-7.42, 5.28, 37.05], [-3.45, 7.08, 36.91], [-1.23, 8.19, 36.02], [-3.75, 4.61, 36.01], [-3.75, 9.22, 35.55], [-5.57, 6.66, 35.54], [-3.47, 2.49, 34.74], [-3.05, 6.8, 34.5], [-4.53, 5.56, 34.38], [-2.37, 8.61, 34.38], [-5.88, 4.2, 34.28], [-5.52, 8.58, 34.15], [-0.81, 7.85, 33.34], [-3.29, 4.34, 33.31], [-3.32, 8.98, 32.78], [-5.17, 6.33, 32.76], [-5.61, 3.97, 31.84], [-1.26, 5.52, 31.6], [-2.5, 4.05, 31.69], [-0.23, 7.21, 31.73], [-7.39, 5.24, 31.35], [-3.41, 7.14, 31.37], [-1.42, 8.06, 30.77], [-3.74, 4.92, 30.75], [1.22, 5.98, 49.05], [-0.85, 3.04, 49.05], [-1.14, 0.84, 48.35], [-5.87, 8.79, 48.46], [-6.42, 6.97, 48.13], [-4.33, 9.93, 48.14], [-3.43, 2.46, 48.31], [1.03, 3.92, 47.94], [3.01, 5.09, 46.99], [0.58, 1.65, 46.99], [0.54, 6.25, 46.5], [-1.33, 3.59, 46.5], [-7.8, 5.55, 45.66], [1.25, 3.76, 45.49], [-0.1, 2.4, 45.41], [2.08, 5.48, 45.41], [-1.58, 1.15, 45.31], [-1.17, 5.47, 45.09], [3.47, 4.89, 44.24], [0.93, 1.28, 44.24], [0.93, 5.91, 43.8], [-0.89, 3.34, 43.8], [-1.2, 0.88, 42.89], [-5.93, 8.83, 42.76], [-6.67, 7.05, 42.65], [-4.5, 10.13, 42.65], [-3.07, 2.2, 42.54], [0.89, 4.01, 42.4], [3.1, 5.13, 41.5], [0.58, 1.55, 41.49], [0.58, 6.16, 41.06], [-1.24, 3.59, 41.06], [-7.8, 5.55, 40.15], [1.27, 3.74, 40.01], [-0.15, 2.45, 39.9], [2.02, 5.52, 39.9], [-1.58, 1.15, 39.8], [-1.2, 5.49, 39.66], [3.46, 4.88, 38.75], [0.93, 1.3, 38.75], [0.93, 5.91, 38.32], [-0.89, 3.34, 38.32], [-1.2, 0.88, 37.41], [-5.93, 8.83, 37.27], [-6.67, 7.05, 37.16], [-4.5, 10.13, 37.16], [-3.07, 2.2, 37.05], [0.89, 4.01, 36.91], [3.13, 5.11, 36.02], [0.59, 1.54, 36.04], [0.57, 6.13, 35.56], [-1.22, 3.6, 35.56], [-7.81, 5.52, 34.75], [1.3, 3.72, 34.53], [-0.19, 2.49, 34.42], [1.97, 5.52, 34.39], [-1.57, 1.14, 34.36], [-1.18, 5.47, 34.13], [-5.15, 10.98, 33.29], [-7.69, 7.35, 33.38], [1.06, 5.87, 32.79], [-0.81, 3.21, 32.79], [-1.3, 0.95, 32.0], [-5.81, 8.73, 31.74], [-6.87, 7.07, 31.8], [-4.63, 10.29, 31.65], [-3.07, 2.22, 31.42], [0.9, 3.92, 31.3], [2.91, 5.17, 30.69], [0.56, 1.58, 30.77]], "largest_force_eV_per_A": 0.034}, "notes_on_the_results": {"warnings": ["Spin–orbit coupling may close or invert PbSe's gap, so its edges may be out by a few tenths of an eV.", "The slab of CaTiO₃ carries a field, by which its levels are put 0.13 eV lower at the interface than in its middle. The values are less sure for that.", "The comparison with measurements had no search of the whole zone, and took every spin–orbit shift from r²SCAN, so it doesn't test how the edges of PbSe are found here."]}, "run_times": ["structure search with the learned potential PET-MAD and D3 (206 atoms): 552 s on 16 vCPUs (AMD EPYC).", "r²SCAN+rVV10 potentials and edges of a bulk crystal in our DFT code, 2 runs (2 to 20 atoms): 4 to 10 s each on 16 vCPUs (AMD EPYC).", "HSE06 band edges of a bulk crystal in our DFT code (2 atoms): 6 s on 16 vCPUs (AMD EPYC).", "HSE06 band edges of a bulk crystal in our DFT code (20 atoms): 12 s on 60 vCPUs (AMD EPYC).", "r²SCAN+rVV10 relaxation of a slab in our DFT code, 3 runs (66 to 206 atoms): 68 to 895 s each on 16 vCPUs (AMD EPYC, Intel Xeon).", "r²SCAN+rVV10 single point of a slab in our DFT code, 3 runs (66 to 206 atoms): 76 to 475 s each on 16 vCPUs (Intel Xeon).", "HSE06 band edges of PbSe, at listed points and over the zone, in our DFT code (2 atoms): 9 s on 16 vCPUs (Intel Xeon).", "HSE06 band edges of PbSe over the zone, without and with spin–orbit coupling, each started from r²SCAN, in our DFT code (2 atoms): 41 s on 16 vCPUs (Intel Xeon).", "HSE06 band edges of CaTiO₃, at listed points and over the zone, in our DFT code (20 atoms): 14 s on 16 vCPUs (Intel Xeon)."]}